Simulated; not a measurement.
{"formula": "AuGa8", "space_group": "I4/mmm", "property": "orbital make-up of the electronic states", "method": {"name": "r²SCAN, with Löwdin's projections of the states", "program": "our DFT code", "known_error": "In our tests on 61 crystals, our DFT code and VASP agreed within 0.05 eV on a centre and 1 point on a share nine times in ten, but another choice of orbitals often changes a share by 10 to 60% of itself, and typically moves a centre by 0.1 eV, or by 0.3 for an early metal's d and 0.7 for a metal's p."}, "notes": ["Our DFT code projects the states on free atoms' orbitals, made orthogonal by Löwdin's method, and our own script averages over energy, so counts and shares are approximate.", "A shell's centre is the mean energy of the middle 80% of its filled states, over all its element's atoms, and its marks are the means around their 10% and 90% points. Its count includes its share of the bonds, so a formally empty shell has one too.", "Energies are from the Fermi level, and states are counted down to −12 eV, or −17 for Ga 4s and Ga 4p. A shell may have gaps between its marks, so its centre is a mean and needn't be a level. Weight in a distant band can pull a mark far out, and the centre too.", "Densities of states are of both spins, and are converged to about 5%, except beside narrow peaks and in dips. Those at the Fermi level are averaged over about 0.1 eV, so beside a steep edge they take in its tail.", "The rest of the states lies in shells that aren't named, such as most elements' outer s, or in no orbital, as between the atoms. Most metals' empty p shells aren't projected on, so their neighbours' counts and shares take in part of that weight.", "These states are calculated without spin–orbit coupling, which would split Au 5d."], "values": {"filled_shells": {"Au 5d": {"electrons_per_atom": 9.5, "centre_eV": -5.12, "lower_mark_eV": -6.5, "upper_mark_eV": -3.4}, "Ga 4s": {"electrons_per_atom": 1.2, "centre_eV": -5.22, "lower_mark_eV": -10.1, "upper_mark_eV": -0.9}, "Ga 4p": {"electrons_per_atom": 1.8, "centre_eV": -4.54, "lower_mark_eV": -9.4, "upper_mark_eV": -0.7}}, "states_at_the_fermi_level_per_eV_per_atom": 0.36, "mean_states_per_eV_per_atom_in_ranges_from_the_fermi_level": {"−1.5 to 0 eV": 0.37, "−0.3 to 0 eV": 0.39, "0 to 0.3 eV": 0.33, "0 to 1.5 eV": 0.35}, "shares_at_the_fermi_level_percent": {"Ga 4p": 59, "Ga 4s": 32, "Au 5d": 3, "the rest": 5}, "states_at_the_fermi_level_per_eV_per_atom_of_its_element": {"Au 5d": 0.097, "Ga 4s": 0.13, "Ga 4p": 0.24}}, "structure": {"cell": {"a": 8.646, "c": 4.246}, "sites": [["Au", "2a", 0, 0, 0], ["Ga", "8h", 0.3364, 0.3364, 0], ["Ga", "8i", 0.3311, 0, 0]], "relaxed_in": "r²SCAN", "starting_structure": "a guess, made by putting other elements into a known structure and scaling its cell"}, "ground_state": {"method": "r²SCAN", "program": "our DFT code", "energy_above_hull_meV_per_atom": 171, "magnetic_order": "none"}, "notes_on_the_results": {"notes": ["Within 1.5 eV of the Fermi level the density of states, per eV and atom and averaged over about 0.1 eV, is highest (0.40) at −0.90 eV. Within 1.5 eV of the Fermi level it is lowest (0.27) at +0.40 eV."]}, "run_times": {"this_property": ["Our DFT code, r²SCAN single point with density of states (9 atoms, 9×9×9 k-mesh, 17×17×17 k-mesh for the density of states): 21 s on 16 vCPUs (AMD EPYC)."]}}